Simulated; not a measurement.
{"series": "A film of polar (Pca2₁) Hf₀.₅Zr₀.₅O₂ (001), 8 cation planes thick, at the polar bulk's lattice, between two like electrodes, polarised upwards, with one O vacancy between cation planes 7 and 8, on a site that is fourfold in the bulk", "what_changes": "both electrodes", "about": "These values are gathered from the members' own records, and the series may have further members that aren't given here. A pair of members is compared in the methods that have both. The methods disagree on it if two put it in opposite orders, each by more than any stated margin, and it's otherwise too close to tell if one is within that margin. Signs are counted likewise. A percentage is null where the mean size is within the margin. Agreement between methods doesn't show that they're right.", "quantities": [{"quantity": "the energy to make the defect, in eV, against half of O₂", "methods_and_checks": ["Each is a shorted, periodic stack at 0 K, relaxed in r²SCAN+rVV10 in VASP from one domain, with interfaces that the learned potential PET-MAD proposed. The other methods are single points on that structure. The electrodes are strained onto the film, by amounts and in cells that can differ between members. An alloy is one ordered arrangement. A stack with an electrode of pure Fe, Co or Ni has collinear spin, and any other has no spin, even if it's magnetic. A defect can trade electrons with the electrodes, and a charged one is then a sheet of charge, which can cost more than a dilute one would. These energies have no measured values to be checked against. Faces of nearly the same energy can have very different barriers, and the search can miss a lower one. Between HfO₂, Hf₀.₅Zr₀.₅O₂ and ZrO₂ on one electrode, beyond the usual shift between those films, 30% of the barriers differed by over 0.25 eV (14% of their mean), and the worst by 2.5 eV, which can reverse the change on switching. So such a difference may come from the face that was found, and not from the film or electrode."], "members": [{"member": "Mo(110)", "note": "There is one in 79 Å², and the emptied site is 16.3 Å above the bottom cation plane. Its cell has 79 Å², with an electrode strained by up to 3%.", "r²SCAN+rVV10": 5.99, "PBEsol": 5.52, "LDA": 5.96, "RPBE": 5.05}, {"member": "Ti-ended TiN(111)", "note": "There is one in 79 Å², and the emptied site is 16.3 Å above the bottom cation plane. Its cell has 79 Å², with an electrode strained by up to 1%.", "r²SCAN+rVV10": 5.91, "PBEsol": 5.45, "LDA": 5.97, "RPBE": 4.84}], "agreement": {"margin": 0.05, "all methods": {"on_each_member's_sign": {"agree": 2, "disagree": 0}, "on_each_pair's_order": {"agree": 0, "disagree": 0, "too_close_to_tell": 1}}, "PBEsol against r²SCAN+rVV10": {"on_each_member's_sign": {"agree": 2, "disagree": 0}, "on_each_pair's_order": {"agree": 1, "disagree": 0}, "mean_difference": -0.465, "mean_absolute_difference_as_percent_of_the_mean_size": 7.8, "mean_absolute_difference_in_changes_between_members_as_percent_of_their_mean_size": 12.5}, "LDA against r²SCAN+rVV10": {"on_each_member's_sign": {"agree": 2, "disagree": 0}, "on_each_pair's_order": {"agree": 0, "disagree": 0, "too_close_to_tell": 1}, "mean_difference": 0.015, "mean_absolute_difference_as_percent_of_the_mean_size": 0.8, "mean_absolute_difference_in_changes_between_members_as_percent_of_their_mean_size": 112.5}, "RPBE against r²SCAN+rVV10": {"on_each_member's_sign": {"agree": 2, "disagree": 0}, "on_each_pair's_order": {"agree": 1, "disagree": 0}, "mean_difference": -1.01, "mean_absolute_difference_as_percent_of_the_mean_size": 16.9, "mean_absolute_difference_in_changes_between_members_as_percent_of_their_mean_size": 162.5}}}]}